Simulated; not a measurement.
{"series": "The size of Se on a site of As in crystals with a gap, at the charge +1", "what_changes": "the host", "about": "These values are gathered from the members' own records, and the series may have further members that aren't given here. A pair of members is compared in the methods that have both. The methods disagree on it if two put it in opposite orders, each by more than any stated margin, and it's otherwise too close to tell if one is within that margin. Signs are counted likewise. A percentage is null where the mean size is within the margin. Agreement between methods doesn't show that they're right.", "quantities": [{"quantity": "the relaxation volume with the Fermi level tied to the conduction band's edge, in Å³", "methods_and_checks": ["Plane-wave PAW DFT, from supercells' stresses, with each method on its own lattice. Against measurements, and as a share of their mean size, HSE06 missed the volumes of 12 dopants in Si, Ge, GaAs and diamond by 20% on average, the pressure shifts of 16 levels in Si, Ge, GaAs and InP by 19%, and the traceless dipoles of 6 defects in Si and diamond by 26%, with every clear sign right. Most of those levels' shifts are largely the band's own. No other host was checked, and so no oxide or nitride."], "members": [{"member": "zinc-blende AlAs", "HSE06": -2.5, "DD-r²SCAN": -2.1, "r²SCAN": -2.1}, {"member": "zinc-blende GaAs", "HSE06": 22.9, "DD-r²SCAN": 22.3, "r²SCAN": 22.1}], "agreement": {"margin": 0.7, "all methods": {"on_each_member's_sign": {"agree": 2, "disagree": 0}, "on_each_pair's_order": {"agree": 1, "disagree": 0}}, "DD-r²SCAN against HSE06": {"on_each_member's_sign": {"agree": 2, "disagree": 0}, "on_each_pair's_order": {"agree": 1, "disagree": 0}, "mean_difference": -0.1, "mean_absolute_difference_as_percent_of_the_mean_size": 3.9, "mean_absolute_difference_in_changes_between_members_as_percent_of_their_mean_size": 3.9}, "r²SCAN against HSE06": {"on_each_member's_sign": {"agree": 2, "disagree": 0}, "on_each_pair's_order": {"agree": 1, "disagree": 0}, "mean_difference": -0.2, "mean_absolute_difference_as_percent_of_the_mean_size": 4.7, "mean_absolute_difference_in_changes_between_members_as_percent_of_their_mean_size": 4.7}}}]}